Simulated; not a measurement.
{"material": "P-4m2 HgCdTe₂(100) [zincblende (110)] on I-42m Zr₃GeO₈(101)", "family": "junctions of semiconductors and insulators", "design": {"substrate": "Zr3GeO8", "film": "HgCdTe2", "fit": 1}, "method": "One abrupt interface between two stoichiometric slabs in vacuum, at 0 K, with the film strained to the substrate. Indices are on the axes of each space group's standard setting. Each crystal was relaxed beforehand in r²SCAN+rVV10 in VASP. The learned potential PET-MAD ranked its faces and endings, and with D3 chose the arrangement, and but for magnetic metals and some other magnets set the film's thinning and inner displacements and each slab's far face, which DFT holds as they are. r²SCAN+rVV10 in our DFT code (PAW, 480 eV, dipole correction) relaxed up to 6 Å on each side of the interface, and the same atoms of each slab alone, for up to three pairs of endings. The values are those of the pair with the highest work of separation less the cost of its two cuts, which is the potential's less what the bare slabs gain in DFT. Band edges are those of the unstrained bulk crystals in HSE06, plus any spin–orbit shift from r²SCAN in VASP, lined up by the atoms' potentials in each slab's middle, and followed to the interface along any field there.", "check_against_measurements": {"summary": "The valence offsets were compared with published measurements on 103 pairs, whatever face was measured, and the conduction offsets on 40, many of them derived from measured gaps. They were 0.91 and 0.93 eV off (root mean square). Half of the valence offsets were within 0.38 eV, but 19 missed by over 1 eV, and the worst by 3.9 eV. Sorted afterwards, those with a face that is said to be made neutral by a partly filled plane, or with a warning of a field, did no better than predicting no change, and those with a gap of over 6 eV were about 1.2 eV off. The work and the dipole are unchecked. About a fifth of the library was added after this comparison: most of its magnets, ordered alloys and semimetals, every crystal of over 24 atoms, and those with Pr, Nd or a noble gas.", "properties": {"valence offset": {"bar": "missed, with a mean error in a change of 0.92 eV, against a bar of 0.35 and 1.76 for predicting no change", "least_change_taken_as_resolved": "0.95 eV"}, "conduction offset": {"bar": "missed, with a mean error in a change of 0.70 eV, against a bar of 0.35 and 1.42 for predicting no change", "least_change_taken_as_resolved": "0.95 eV"}}}, "known_limit": "Our DFT code often warns that a k-mesh, which is shifted off Γ, lacks the crystal's symmetry. For 107 bulk crystals with that warning, the HSE06 gaps were within 0.1 eV of VASP's. Its effect on the slabs is untested.", "warnings": ["Spin–orbit coupling may close or invert HgCdTe₂'s gap, which these edges don't allow for, so they may be out by a few tenths of an eV.", "Under this face, HgCdTe₂'s ordered cell has planes with unlike shares of Hg and Cd, where a random alloy's are alike. So its bare levels and the values belong to this ordering and ending, and needn't be the alloy's.", "HgCdTe₂ is a small ordered cell, which stands for a crystal whose mixed atoms are usually disordered. Its gap and band edges may differ from a random one's by a few tenths of an eV.", "Nothing tests how far the two crystals would react in time, or whether this interface could be grown. Other faces, endings or oxygen contents can give very different values."], "caution": "Some of these results are doubtful; see the notes after them.", "substrate": {"formula": "Zr3GeO8", "space_group": "I-42m", "lattice_lengths_A": [5.009, 5.009, 10.454], "face": "(101)", "cells_in_the_ending": 1, "outer_planes_before_relaxing": "ZrO, O at 0.3 Å, ZrO at 1.2 Å, O₂ at 1.8 Å", "on_the_relaxed_bare_face": "each element's outermost atom lies at a depth of 0.0 Å for O, 0.6 Å for Zr and 2.7 Å for Ge", "hse06_gap_eV": 5.72, "r2scan_rvv10_gap_without_spin_orbit_coupling_eV": 4.58, "spin_orbit_coupling_included": true, "bare_ionisation_energy_eV": 7.44, "bare_electron_affinity_eV": 1.73}, "film": {"formula": "HgCdTe2", "space_group": "P-4m2", "lattice_lengths_A": [4.609, 4.609, 6.555], "face": "(100)", "cells_in_the_ending": 1, "outer_planes_before_relaxing": "CdTe, HgTe at 2.3 Å", "on_the_relaxed_bare_face": "each element's outermost atom lies at a depth of 0.0 Å for Te, 0.8 Å for Cd and 2.5 Å for Hg", "note": "The lattice lengths are the unstrained crystal's, and the bare levels the strained film's.", "hse06_gap_eV": 0.43, "r2scan_rvv10_gap_without_spin_orbit_coupling_eV": 0.29, "spin_orbit_coupling_included": true, "bare_ionisation_energy_eV": 5.07, "bare_electron_affinity_eV": 4.64}, "fit": "3 cells of HgCdTe₂(100) on 3 of Zr₃GeO₈(101), with [001] along [11-1], in 87.1 Å² and 204 atoms; the film is strained by +0.2% and −4.1% in the plane and +2.4% along its normal", "values": {"valence_offset_eV": 2.91, "conduction_offset_eV": -2.37, "work_of_separation_J_per_m2": 0.63, "shortest_distance_across_A": 2.22, "interface_dipole_eV": 0.54, "alignment": "straddling (type I), with the lower conduction edge in HgCdTe₂ and the higher valence edge in HgCdTe₂"}, "standard_errors": {"work_of_separation_J_per_m2": 0.08, "valence_offset_eV": 0.02, "conduction_offset_eV": 0.02, "interface_dipole_eV": 0.04, "shortest_distance_across_A": 0.02}, "definitions": {"valence_offset_eV": "The film's valence edge less the substrate's.", "conduction_offset_eV": "The film's conduction edge less the substrate's.", "work_of_separation_J_per_m2": "The energy to part the interface into two relaxed slabs, with the film still strained.", "shortest_distance_across_A": "The shortest distance between an atom of the substrate and one of the film.", "interface_dipole_eV": "How far joining raises the film's levels against the substrate's, from where a common vacuum level puts them.", "standard_errors": "Rough allowances for tied endings, a field in a slab, charge in r²SCAN's bands or a semimetal's gap on the k-mesh. They aren't statistical, and leave out the method's own error."}, "search": ["the learned potential PET-MAD, with D3's dispersion, relaxed 96 placings of 6 pairs of endings, and has a work of separation of 0.70 J/m² for this one", "Zr₃GeO₈ ends, before relaxing and in one cell of its face, in ZrO, O at 0.3 Å, ZrO at 1.2 Å, O₂ at 1.8 Å", "HgCdTe₂ ends, before relaxing and in one cell of its face, in CdTe, HgTe at 2.3 Å", "HgCdTe₂'s indices are on its ordered cell's axes, and its (100) is the (110) face of its parent zincblende"], "other_endings": ["in the same DFT with Zr₃GeO₈ ending in O, ZrO at 0.6 Å, ZrO at 1.5 Å, O at 1.8 Å (the cut goes through a plane of O₂, and leaves it partly filled, with O), which ranks 0.00 J/m² behind: valence offset +2.96 eV, conduction offset −2.32 eV, dipole +0.62 eV and work of separation 0.80 J/m², with a bare ionisation energy of 7.41 eV for Zr₃GeO₈ and Cd–O nearest across (its joined cell's furthest atom, of O, moved 0.88 Å)", "in the same DFT with Zr₃GeO₈ ending in ZrO, O₂ at 0.8 Å, Ge at 1.4 Å, O₂ at 2.0 Å, which ranks 0.14 J/m² behind: valence offset +2.64 eV, conduction offset −2.65 eV, dipole +0.42 eV and work of separation 0.48 J/m², with a bare ionisation energy of 7.28 eV for Zr₃GeO₈ and Cd–O nearest across (its joined cell's furthest atom, of Cd, moved 0.77 Å)", "another pair of endings ties with the first, in this ranking or in the potential's alone, so its values could have come first"], "bonding": "shortest distance across 2.22 Å (Cd–O, the film's atom first); contacts within 1.17 times their covalent radii and 0.7 Å of both atoms' shortest: Cd–O 4.6 per nm² at 2.22–2.37 Å, Te–Zr 3.4 per nm² at 2.96–3.08 Å", "structure": {"cell_A": [[-2.504, 5.796, 0.0], [-12.522, -5.796, 0.0], [0.0, 0.0, 56.0]], "symbols": "O Zr O O Ge O O Zr O O Zr O O Zr O O Ge O O Zr O O Zr O O Zr O O Ge O O Zr O O Zr O O Zr O O Ge O O Zr O O Zr O O Zr O O Ge O O Zr O O Zr O O Zr O O Ge O O Zr O O Zr O O Zr O O Ge O O Zr O O Zr O O Zr O O Ge O O Zr O O Zr O O Zr O O Ge O O Zr O O Zr O O Zr O O Ge O O Zr O O Zr O O Zr O O Ge O O Zr O O Zr O O Zr O O Ge O O Zr O O Zr O Hg Te Cd Te Hg Te Cd Te Hg Te Cd Te Hg Te Cd Te Hg Te Cd Te Hg Te Cd Te Hg Te Cd Te Hg Te Cd Te Hg Te Cd Te Hg Te Cd Te Hg Te Cd Te Hg Te Cd Te Hg Te Cd Te Hg Te Cd Te Hg Te Cd Te", "substrate_atoms": 144, "positions_from_the_learned_potential_A": [[-4.0, -0.87, 7.48], [-7.68, 0.66, 8.06], [-5.97, 1.69, 8.03], [-8.41, 2.64, 8.25], [-5.0, -1.69, 8.68], [-1.35, -0.62, 9.2], [-8.64, 0.51, 9.75], [-5.12, 1.92, 9.82], [-6.43, 3.72, 10.09], [-4.02, 3.23, 10.97], [-2.51, -0.68, 11.2], [-6.46, 1.24, 11.22], [-8.79, 0.78, 12.21], [-7.55, 2.7, 12.28], [-5.99, 4.03, 12.76], [-3.57, 4.87, 12.85], [-5.01, 0.39, 13.41], [-6.08, 1.69, 13.97], [-8.5, 2.54, 14.06], [-5.01, 3.82, 14.54], [-8.95, 0.0, 14.78], [-1.52, -0.46, 15.5], [-7.51, 1.47, 15.67], [-6.53, 3.39, 15.84], [-3.94, 2.93, 16.56], [-5.01, -0.89, 16.8], [-8.5, 0.39, 17.28], [-6.08, 1.24, 17.37], [-5.01, 2.55, 17.93], [-6.08, 3.86, 18.49], [-3.49, 4.7, 18.58], [-7.51, 0.19, 19.06], [-8.95, 2.17, 19.3], [-6.53, 1.69, 20.03], [-5.0, -2.17, 20.15], [-4.04, -0.24, 20.32], [-3.9, 5.11, 21.07], [-4.99, 1.26, 21.31], [-8.5, 2.57, 21.8], [-6.03, 3.35, 21.83], [-4.94, 4.61, 22.41], [-8.56, 0.18, 22.9], [-5.9, 1.09, 23.26], [-7.47, 2.39, 23.56], [-3.81, 4.3, 23.72], [-6.45, 3.82, 24.49], [-9.84, 0.04, 24.55], [-8.55, 1.57, 25.06], [-14.02, -0.87, 7.48], [-2.67, 0.66, 8.06], [-0.96, 1.69, 8.03], [-3.4, 2.64, 8.25], [-2.49, 4.11, 8.68], [-11.37, -0.62, 9.2], [-3.63, 0.51, 9.75], [-12.63, -3.87, 9.82], [-13.95, -2.08, 10.09], [-11.53, -2.57, 10.97], [-12.53, -0.68, 11.2], [-1.45, 1.24, 11.22], [-3.78, 0.78, 12.21], [-2.54, 2.7, 12.28], [-13.51, -1.77, 12.76], [-11.09, -0.92, 12.85], [-12.52, -5.41, 13.41], [-1.07, 1.69, 13.97], [-3.49, 2.54, 14.06], [-12.52, -1.97, 14.54], [-3.94, 0.0, 14.78], [-11.54, -0.46, 15.5], [-2.5, 1.47, 15.67], [-1.52, 3.39, 15.84], [-11.45, -2.86, 16.56], [-2.5, 4.91, 16.8], [-3.49, 0.39, 17.28], [-1.07, 1.24, 17.37], [-12.52, -3.25, 17.93], [-13.59, -1.94, 18.49], [-11.0, -1.09, 18.58], [-2.5, 0.19, 19.06], [-3.94, 2.17, 19.3], [-1.52, 1.71, 20.03], [-2.49, 3.63, 20.16], [-14.05, -0.23, 20.34], [-11.41, -0.65, 21.09], [-12.53, -4.52, 21.33], [-3.47, 2.54, 21.82], [-13.56, -2.4, 21.89], [-12.45, -1.14, 22.42], [-3.56, 0.12, 22.84], [-0.97, 1.12, 23.22], [-2.52, 2.45, 23.66], [-11.29, -1.4, 23.73], [-14.04, -1.94, 24.67], [-4.75, -0.19, 24.5], [-3.56, 1.42, 25.12], [-9.01, -0.87, 7.48], [-12.69, 0.66, 8.06], [-10.98, 1.69, 8.03], [-10.92, -3.16, 8.25], [-10.0, -1.69, 8.68], [-6.36, -0.62, 9.2], [-13.65, 0.51, 9.75], [-10.13, 1.92, 9.82], [-8.94, -2.08, 10.09], [-6.52, -2.57, 10.97], [-7.52, -0.68, 11.2], [-11.47, 1.24, 11.22], [-11.3, -5.01, 12.21], [-10.05, -3.1, 12.28], [-8.5, -1.77, 12.76], [-6.08, -0.92, 12.85], [-10.02, 0.39, 13.41], [-11.09, 1.69, 13.97], [-11.0, -3.26, 14.06], [-7.51, -1.97, 14.54], [-13.96, 0.0, 14.78], [-6.53, -0.46, 15.5], [-10.02, -4.33, 15.67], [-9.03, -2.4, 15.84], [-6.44, -2.86, 16.56], [-10.02, -0.89, 16.8], [-13.51, 0.39, 17.28], [-11.09, 1.24, 17.37], [-7.51, -3.25, 17.93], [-8.58, -1.94, 18.49], [-5.99, -1.09, 18.58], [-12.52, 0.19, 19.06], [-11.45, -3.63, 19.3], [-9.04, -4.07, 20.04], [-10.01, -2.15, 20.16], [-9.04, -0.22, 20.34], [-6.39, -0.68, 21.12], [-10.03, 1.29, 21.33], [-11.01, -3.22, 21.83], [-8.58, -2.38, 21.91], [-7.45, -1.14, 22.44], [-13.54, 0.18, 22.89], [-10.95, 1.25, 23.29], [-10.1, -3.27, 23.66], [-6.4, -1.52, 23.83], [-9.09, -1.82, 24.83], [-14.85, -0.14, 24.47], [-11.31, -4.14, 24.98], [-2.37, 4.13, 47.7], [-3.9, 1.97, 48.52], [-3.42, 0.78, 46.01], [-0.65, 0.26, 45.89], [-2.56, 4.56, 43.57], [-3.97, 2.12, 43.57], [-3.4, 0.69, 41.21], [-0.65, 0.2, 41.21], [-2.56, 4.56, 38.85], [-3.97, 2.12, 38.85], [-3.4, 0.69, 36.49], [-0.65, 0.2, 36.49], [-2.56, 4.56, 34.13], [-3.97, 2.12, 34.13], [-3.4, 0.69, 31.77], [-0.65, 0.2, 31.77], [-2.32, 4.35, 29.64], [-4.19, 2.28, 29.57], [-3.26, 1.14, 27.28], [-0.78, -0.05, 27.29], [-6.54, 2.19, 47.7], [-8.07, 0.04, 48.52], [-7.59, -1.15, 46.01], [-4.83, -1.67, 45.89], [-6.74, 2.63, 43.57], [-8.14, 0.18, 43.57], [-7.58, -1.24, 41.21], [-4.82, -1.74, 41.21], [-6.74, 2.63, 38.85], [-8.14, 0.18, 38.85], [-7.58, -1.24, 36.49], [-4.82, -1.74, 36.49], [-6.74, 2.63, 34.13], [-8.14, 0.18, 34.13], [-7.58, -1.24, 31.77], [-4.82, -1.74, 31.77], [-7.1, 2.59, 29.3], [-7.99, -0.04, 29.24], [-7.26, -2.44, 26.0], [-5.31, -1.06, 27.44], [-10.72, 0.26, 47.7], [-12.25, -1.9, 48.52], [-11.77, -3.08, 46.01], [-9.0, -3.6, 45.89], [-10.91, 0.7, 43.57], [-12.32, -1.75, 43.57], [-11.75, -3.17, 41.21], [-9.0, -3.67, 41.21], [-10.91, 0.7, 38.85], [-12.32, -1.75, 38.85], [-11.75, -3.17, 36.49], [-9.0, -3.67, 36.49], [-10.91, 0.7, 34.13], [-12.32, -1.75, 34.13], [-11.75, -3.17, 31.77], [-9.0, -3.67, 31.77], [-10.62, 0.45, 29.78], [-12.15, -1.95, 29.28], [-11.4, -3.78, 27.21], [-11.22, 1.21, 27.05]], "relaxed_positions_A": [[-4.0, -0.87, 7.48], [-7.68, 0.66, 8.06], [-5.97, 1.69, 8.03], [-8.41, 2.64, 8.25], [-5.0, -1.69, 8.68], [-1.35, -0.62, 9.2], [-8.64, 0.51, 9.75], [-5.12, 1.92, 9.82], [-6.43, 3.72, 10.09], [-4.02, 3.23, 10.97], [-2.51, -0.68, 11.2], [-6.46, 1.24, 11.22], [-8.79, 0.78, 12.21], [-7.55, 2.7, 12.28], [-5.99, 4.03, 12.76], [-3.57, 4.87, 12.85], [-5.01, 0.39, 13.41], [-6.08, 1.69, 13.97], [-8.5, 2.54, 14.06], [-5.01, 3.82, 14.54], [-8.95, 0.0, 14.78], [-1.52, -0.46, 15.5], [-7.51, 1.47, 15.67], [-6.53, 3.39, 15.84], [-3.94, 2.93, 16.56], [-5.01, -0.89, 16.8], [-8.5, 0.39, 17.28], [-6.08, 1.24, 17.37], [-5.01, 2.55, 17.93], [-6.08, 3.86, 18.49], [-3.49, 4.7, 18.58], [-7.51, 0.19, 19.06], [-8.95, 2.17, 19.3], [-6.52, 1.68, 20.02], [-5.0, -2.18, 20.16], [-4.04, -0.24, 20.3], [-3.91, 5.1, 21.07], [-4.99, 1.26, 21.33], [-8.5, 2.56, 21.79], [-6.01, 3.34, 21.8], [-4.95, 4.61, 22.42], [-8.58, 0.17, 22.89], [-5.91, 1.09, 23.26], [-7.49, 2.39, 23.57], [-3.81, 4.29, 23.72], [-6.43, 3.83, 24.44], [-9.86, 0.04, 24.57], [-8.57, 1.58, 25.06], [-14.02, -0.87, 7.48], [-2.67, 0.66, 8.06], [-0.96, 1.69, 8.03], [-3.4, 2.64, 8.25], [-2.49, 4.11, 8.68], [-11.37, -0.62, 9.2], [-3.63, 0.51, 9.75], [-12.63, -3.87, 9.82], [-13.95, -2.08, 10.09], [-11.53, -2.57, 10.97], [-12.53, -0.68, 11.2], [-1.45, 1.24, 11.22], [-3.78, 0.78, 12.21], [-2.54, 2.7, 12.28], [-13.51, -1.77, 12.76], [-11.09, -0.92, 12.85], [-12.52, -5.41, 13.41], [-1.07, 1.69, 13.97], [-3.49, 2.54, 14.06], [-12.52, -1.97, 14.54], [-3.94, 0.0, 14.78], [-11.54, -0.46, 15.5], [-2.5, 1.47, 15.67], [-1.52, 3.39, 15.84], [-11.45, -2.86, 16.56], [-2.5, 4.91, 16.8], [-3.49, 0.39, 17.28], [-1.07, 1.24, 17.37], [-12.52, -3.25, 17.93], [-13.59, -1.94, 18.49], [-11.0, -1.09, 18.58], [-2.5, 0.19, 19.06], [-3.94, 2.17, 19.3], [-1.51, 1.7, 20.02], [-2.49, 3.63, 20.18], [-14.05, -0.23, 20.32], [-11.42, -0.66, 21.08], [-12.53, -4.52, 21.34], [-3.46, 2.53, 21.82], [-13.55, -2.41, 21.88], [-12.45, -1.15, 22.43], [-3.58, 0.12, 22.83], [-0.99, 1.11, 23.21], [-2.53, 2.45, 23.67], [-11.3, -1.41, 23.73], [-14.04, -1.94, 24.66], [-4.76, -0.2, 24.51], [-3.56, 1.42, 25.11], [-9.01, -0.87, 7.48], [-12.69, 0.66, 8.06], [-10.98, 1.69, 8.03], [-10.92, -3.16, 8.25], [-10.0, -1.69, 8.68], [-6.36, -0.62, 9.2], [-13.65, 0.51, 9.75], [-10.13, 1.92, 9.82], [-8.94, -2.08, 10.09], [-6.52, -2.57, 10.97], [-7.52, -0.68, 11.2], [-11.47, 1.24, 11.22], [-11.3, -5.01, 12.21], [-10.05, -3.1, 12.28], [-8.5, -1.77, 12.76], [-6.08, -0.92, 12.85], [-10.02, 0.39, 13.41], [-11.09, 1.69, 13.97], [-11.0, -3.26, 14.06], [-7.51, -1.97, 14.54], [-13.96, 0.0, 14.78], [-6.53, -0.46, 15.5], [-10.02, -4.33, 15.67], [-9.03, -2.4, 15.84], [-6.44, -2.86, 16.56], [-10.02, -0.89, 16.8], [-13.51, 0.39, 17.28], [-11.09, 1.24, 17.37], [-7.51, -3.25, 17.93], [-8.58, -1.94, 18.49], [-5.99, -1.09, 18.58], [-12.52, 0.19, 19.06], [-11.45, -3.63, 19.3], [-9.03, -4.08, 20.03], [-10.01, -2.16, 20.19], [-9.05, -0.22, 20.33], [-6.4, -0.68, 21.11], [-10.04, 1.28, 21.34], [-11.01, -3.22, 21.83], [-8.57, -2.38, 21.89], [-7.46, -1.14, 22.45], [-13.57, 0.16, 22.87], [-10.97, 1.23, 23.27], [-10.1, -3.27, 23.69], [-6.4, -1.53, 23.82], [-9.08, -1.81, 24.82], [-14.86, -0.14, 24.48], [-11.33, -4.14, 24.96], [-2.44, 4.16, 47.71], [-3.98, 2.0, 48.53], [-3.49, 0.82, 46.02], [-0.73, 0.29, 45.9], [-2.64, 4.59, 43.58], [-4.05, 2.15, 43.58], [-3.48, 0.72, 41.22], [-0.72, 0.23, 41.22], [-2.64, 4.59, 38.86], [-4.05, 2.15, 38.86], [-3.48, 0.72, 36.5], [-0.72, 0.23, 36.5], [-2.64, 4.59, 34.14], [-4.05, 2.15, 34.14], [-3.48, 0.72, 31.78], [-0.72, 0.23, 31.78], [-2.36, 4.37, 29.7], [-4.25, 2.32, 29.57], [-3.28, 1.16, 27.31], [-0.81, -0.07, 27.28], [-6.62, 2.22, 47.71], [-8.15, 0.07, 48.53], [-7.67, -1.12, 46.02], [-4.9, -1.64, 45.9], [-6.81, 2.66, 43.58], [-8.22, 0.21, 43.58], [-7.65, -1.21, 41.22], [-4.9, -1.71, 41.22], [-6.81, 2.66, 38.86], [-8.22, 0.21, 38.86], [-7.65, -1.21, 36.5], [-4.9, -1.71, 36.5], [-6.81, 2.66, 34.14], [-8.22, 0.21, 34.14], [-7.65, -1.21, 31.78], [-4.9, -1.71, 31.78], [-7.17, 2.58, 29.34], [-8.07, -0.04, 29.23], [-7.27, -2.44, 26.08], [-5.27, -1.06, 27.42], [-10.79, 0.29, 47.71], [-12.32, -1.86, 48.53], [-11.84, -3.05, 46.02], [-9.08, -3.57, 45.9], [-10.98, 0.73, 43.58], [-12.39, -1.72, 43.58], [-11.82, -3.14, 41.22], [-9.07, -3.64, 41.22], [-10.98, 0.73, 38.86], [-12.39, -1.72, 38.86], [-11.82, -3.14, 36.5], [-9.07, -3.64, 36.5], [-10.98, 0.73, 34.14], [-12.39, -1.72, 34.14], [-11.82, -3.14, 31.78], [-9.07, -3.64, 31.78], [-10.65, 0.45, 29.86], [-12.21, -1.92, 29.28], [-11.45, -3.78, 27.23], [-11.27, 1.2, 27.05]], "largest_force_eV_per_A": 0.051}, "notes_on_the_results": {"warnings": ["The joined cell has rearranged, moving an atom of Cd in HgCdTe₂ by 1.6 Å, and another search could end elsewhere."]}, "run_times": ["structure search with the learned potential PET-MAD and D3 (204 atoms): 1,339 s on 16 vCPUs (AMD EPYC).", "r²SCAN+rVV10 potentials and edges of a bulk crystal in our DFT code, 2 runs (4 to 12 atoms): 4 to 9 s each on 16 vCPUs (AMD EPYC, Intel Xeon).", "HSE06 band edges of a bulk crystal in our DFT code, 2 runs (4 to 12 atoms): 8 to 13 s each on 16 vCPUs (AMD EPYC).", "r²SCAN+rVV10 relaxation of a slab in our DFT code, 7 runs (60 to 204 atoms): 86 to 1,725 s each on 16 vCPUs (AMD EPYC, Intel Xeon).", "r²SCAN+rVV10 single point of a slab in our DFT code, 7 runs (60 to 204 atoms): 85 to 552 s each on 16 vCPUs (AMD EPYC, Intel Xeon)."]}